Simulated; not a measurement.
{"material": "P6/mmm HfB₂(0001) on 6H SiC(0001)B", "family": "metals on semiconductors and insulators", "design": {"substrate": "SiC 6H", "film": "HfB2", "fit": 1}, "method": "One abrupt interface between two stoichiometric slabs in vacuum, at 0 K, with the film strained to the substrate. Indices are on the axes of each space group's standard setting. Each crystal was relaxed beforehand in r²SCAN+rVV10 in VASP. The learned potential PET-MAD ranked its faces and endings, and with D3 chose the arrangement, and but for magnetic metals and some other magnets set the film's thinning and inner displacements and each slab's far face, which DFT holds as they are. r²SCAN+rVV10 in our DFT code (PAW, 480 eV, dipole correction) relaxed up to 6 Å on each side of the interface, and the same atoms of each slab alone, for up to three pairs of endings. The values are those of the pair with the highest work of separation less the cost of its two cuts, which is the potential's less what the bare slabs gain in DFT. Band edges are those of the unstrained bulk crystals in HSE06, plus any spin–orbit shift from r²SCAN in VASP, lined up by the atoms' potentials in each slab's middle, and followed to the interface along any field there.", "check_against_measurements": {"summary": "The barriers were compared with published measurements on 249 pairs, whatever face was measured and with a pair's two barriers related by its measured gap, and were 0.45 eV off for electrons and 0.53 for holes (root mean square), with the largest misses on wide gaps. Their differences between two substrates under one metal beat predicting none, though for electrons only narrowly without the gaps of over 5 eV, but those between two metals on one substrate didn't: they were 0.44 eV off against 0.38, though 70% of those measured at 0.2 eV or more had the right sign. The works were compared with those of 62 pairs, mostly from liquid drops on ceramics or glass and then raised by 28% (the median by which the solid metals' calculated surface energies exceed their liquids' measured surface tensions), and were 0.76 J/m² too high on average, most of all on nitrides, SiC and diamond, and their differences were worse than predicting none (1.04 against 0.54 J/m²). The dipole is unchecked. Where two metals' barriers were calculated to differ by 0.65 eV or more, the measured difference was typically a third of that, so a ranking of metals is the calculation's, and may not hold in real contacts. The 25 electron barriers that were calculated at 0.6 eV or less, with 1.5 eV or more for holes, were 0.5 eV too low on average. About a fifth of the library was added after this comparison: most of its magnets, ordered alloys and semimetals, every crystal of over 24 atoms, and those with Pr, Nd or a noble gas. Eleven electron barriers with those metals, seven of them Cr's, were then 0.77 eV off, or 0.43 without Cr on BN, which was 2.2 eV too low. Three more were stopped unfinished.", "properties": {"electron barrier": {"bar": "missed, with an error in a change of substrate of 0.63 eV, against a bar of 0.40 and 1.31 for predicting no change", "least_change_taken_as_resolved": "0.65 eV"}, "hole barrier": {"bar": "missed, with an error in a change of substrate of 0.80 eV, against a bar of 0.40 and 1.71 for predicting no change", "least_change_taken_as_resolved": "0.8 eV"}}, "failed": {"a barrier's change between two metals on one substrate": "an error of 0.44 eV, against a bar of 0.40 and 0.38 for predicting no change", "work of separation": "an error in a change of 1.04 J/m², against a bar of 0.45 and 0.54 for predicting no change"}}, "known_limit": "Against measurements of liquid metals on crystals with a gap, this method's works of separation did worse than predicting no change. They are those of ideal, clean faces, and can be many times the measured ones, above all on diamond, SiC and nitrides.", "warnings": ["Nothing tests how far the two crystals would react in time, or whether this interface could be grown. Other faces, endings or oxygen contents can give very different values."], "caution": "Some of these results are doubtful; see the notes after them.", "substrate": {"formula": "SiC", "space_group": "P6_3mc (6H)", "lattice_lengths_A": [3.074, 3.074, 15.086], "face": "(0001)B", "cells_in_the_ending": 4, "outer_planes_before_relaxing": "C₃, Si₄ at 0.6 Å, C₄ at 2.5 Å", "on_the_relaxed_bare_face": "each element's outermost atom lies at a depth of 0.0 Å for C and 0.5 Å for Si", "hse06_gap_eV": 2.91, "r2scan_rvv10_gap_without_spin_orbit_coupling_eV": 2.36, "spin_orbit_coupling_included": false, "bare_ionisation_energy_eV": 7.38, "bare_electron_affinity_eV": 4.46}, "film": {"formula": "HfB2", "space_group": "P6/mmm", "lattice_lengths_A": [3.133, 3.133, 3.475], "face": "(0001)", "cells_in_the_ending": 1, "outer_planes_before_relaxing": "Hf, B₂ at 1.7 Å", "on_the_relaxed_bare_face": "each element's outermost atom lies at a depth of 0.0 Å for Hf and 1.7 Å for B", "note": "The lattice lengths are the unstrained crystal's, and the bare levels the strained film's.", "bare_work_function_eV": 4.87}, "fit": "4 cells of HfB₂(0001) on 4 of SiC(0001)B, with [2-1-10] along [11-20], in 32.7 Å² and 120 atoms; the film is strained by −1.9% and −1.9% in the plane and +1.1% along its normal", "values": {"electron_barrier_eV": 0.53, "hole_barrier_eV": 2.38, "work_of_separation_J_per_m2": 6.16, "shortest_distance_across_A": 2.4, "interface_dipole_eV": -0.12}, "standard_errors": {}, "definitions": {"electron_barrier_eV": "The substrate's conduction edge less the Fermi level.", "hole_barrier_eV": "The Fermi level less the substrate's valence edge.", "work_of_separation_J_per_m2": "The energy to part the interface into two relaxed slabs, with the film still strained.", "shortest_distance_across_A": "The shortest distance between an atom of the substrate and one of the film.", "interface_dipole_eV": "How far joining raises the film's levels against the substrate's, from where a common vacuum level puts them."}, "search": ["the learned potential PET-MAD, with D3's dispersion, relaxed 48 placings of 6 pairs of endings, and has a work of separation of 6.92 J/m² for this one", "SiC(0001)B is made neutral by a partly filled outer plane, and ends, before relaxing and in 4 cells of its face, in C₃, Si₄ at 0.6 Å, C₄ at 2.5 Å", "HfB₂ ends, before relaxing and in one cell of its face, in Hf, B₂ at 1.7 Å"], "other_endings": [], "bonding": "shortest distance across 2.40 Å (Hf–C, the film's atom first); contacts within 1.17 times their covalent radii and 0.7 Å of both atoms' shortest: Hf–C 27.5 per nm² at 2.40–2.44 Å, Hf–Si 36.7 per nm² at 2.80–2.89 Å", "structure": {"cell_A": [[6.149, 0.0, 0.0], [-3.074, 5.325, 0.0], [0.0, 0.0, 50.4]], "symbols": "C Si Si Si Si C C C C Si Si Si Si C C C C Si Si Si Si C C C C Si Si Si Si C C C C Si Si Si Si C C C C Si Si Si Si C C C C Si Si Si Si C C C C Si Si Si Si C C C C Si Si Si Si C C C B B Hf B B Hf B B Hf B B Hf B B Hf B B Hf B B Hf B B Hf B B Hf B B Hf B B Hf B B Hf B B Hf B B Hf B B Hf B B Hf", "substrate_atoms": 72, "positions_from_the_learned_potential_A": [[-1.54, 4.44, 7.58], [4.61, 0.89, 8.22], [3.13, 3.59, 8.47], [1.54, 0.82, 8.47], [-0.06, 3.59, 8.48], [1.54, 4.45, 8.93], [3.09, 1.77, 8.93], [-1.54, 4.44, 9.29], [-0.01, 1.77, 8.93], [1.54, 4.44, 10.9], [3.08, 1.77, 10.9], [-1.54, 4.44, 11.07], [-0.01, 1.77, 10.9], [6.13, 0.01, 11.56], [4.61, 2.64, 11.56], [3.09, 0.01, 11.56], [1.54, 2.66, 11.51], [0.0, 0.0, 13.45], [-1.54, 2.66, 13.45], [3.07, -0.0, 13.45], [1.54, 2.66, 13.45], [1.54, 4.44, 14.08], [3.07, 1.77, 14.08], [-1.54, 4.44, 14.08], [-0.0, 1.77, 14.08], [1.54, 4.44, 15.97], [3.07, 1.77, 15.97], [-1.54, 4.44, 15.97], [-0.0, 1.77, 15.97], [4.61, 0.89, 16.59], [3.07, 3.55, 16.59], [1.54, 0.89, 16.59], [-0.0, 3.55, 16.59], [4.61, 0.89, 18.48], [3.07, 3.55, 18.48], [1.54, 0.89, 18.48], [-0.0, 3.55, 18.48], [0.0, 0.0, 19.1], [-1.54, 2.66, 19.1], [3.07, -0.0, 19.1], [1.54, 2.66, 19.1], [0.0, 0.0, 20.99], [-1.54, 2.66, 20.99], [3.07, -0.0, 20.99], [1.54, 2.66, 20.99], [4.61, 0.89, 21.62], [3.07, 3.55, 21.62], [1.54, 0.89, 21.62], [-0.0, 3.55, 21.62], [4.61, 0.89, 23.51], [3.07, 3.55, 23.51], [1.54, 0.89, 23.51], [-0.0, 3.55, 23.51], [1.54, 4.44, 24.13], [3.07, 1.77, 24.14], [-1.54, 4.44, 24.14], [0.0, 1.77, 24.14], [1.54, 4.44, 25.99], [3.07, 1.77, 26.01], [-1.54, 4.44, 26.01], [-0.0, 1.77, 26.01], [3.06, 5.32, 26.64], [4.61, 2.66, 26.61], [0.01, 5.31, 26.64], [1.54, 2.68, 26.64], [3.03, 5.3, 28.52], [4.61, 2.66, 28.46], [0.05, 5.3, 28.52], [1.53, 2.72, 28.52], [3.08, 1.78, 29.13], [-1.54, 4.43, 29.13], [-0.01, 1.78, 29.13], [1.54, 2.66, 42.81], [0.0, 1.77, 42.82], [-0.0, 3.55, 41.18], [1.54, 2.66, 39.42], [-0.0, 1.77, 39.42], [-0.0, 3.55, 37.68], [1.54, 2.66, 35.92], [-0.0, 1.77, 35.92], [-0.0, 3.55, 34.18], [1.54, 2.66, 32.45], [-0.0, 1.77, 32.46], [0.02, 3.56, 30.73], [-1.53, 2.66, 42.81], [3.07, 1.77, 42.82], [3.07, 3.55, 41.18], [4.61, 2.66, 39.42], [3.07, 1.77, 39.42], [3.07, 3.55, 37.68], [4.61, 2.66, 35.92], [3.07, 1.77, 35.92], [3.07, 3.55, 34.18], [4.61, 2.66, 32.43], [3.07, 1.77, 32.46], [3.05, 3.56, 30.73], [0.0, 5.32, 42.81], [-1.54, 4.43, 42.82], [1.54, 0.89, 41.18], [-0.0, 5.32, 39.42], [-1.54, 4.44, 39.42], [1.54, 0.89, 37.68], [-0.0, 5.32, 35.92], [-1.54, 4.44, 35.92], [1.54, 0.89, 34.18], [-0.0, 5.32, 32.45], [-1.54, 4.44, 32.46], [1.53, 0.89, 30.78], [-3.07, 5.32, 42.81], [1.54, 4.43, 42.82], [4.61, 0.89, 41.18], [3.07, 5.32, 39.42], [1.54, 4.44, 39.42], [4.61, 0.89, 37.68], [3.07, 5.32, 35.92], [1.54, 4.44, 35.92], [4.61, 0.89, 34.18], [3.07, 5.32, 32.45], [1.54, 4.44, 32.44], [4.61, 0.87, 30.73]], "relaxed_positions_A": [[-1.54, 4.44, 7.58], [4.61, 0.89, 8.22], [3.13, 3.59, 8.47], [1.54, 0.82, 8.47], [-0.06, 3.59, 8.48], [1.54, 4.45, 8.93], [3.09, 1.77, 8.93], [-1.54, 4.44, 9.29], [-0.01, 1.77, 8.93], [1.54, 4.44, 10.9], [3.08, 1.77, 10.9], [-1.54, 4.44, 11.07], [-0.01, 1.77, 10.9], [6.13, 0.01, 11.56], [4.61, 2.64, 11.56], [3.09, 0.01, 11.56], [1.54, 2.66, 11.51], [0.0, 0.0, 13.45], [-1.54, 2.66, 13.45], [3.07, 0.0, 13.45], [1.54, 2.66, 13.45], [1.54, 4.44, 14.08], [3.07, 1.77, 14.08], [-1.54, 4.44, 14.08], [0.0, 1.77, 14.08], [1.54, 4.44, 15.97], [3.07, 1.77, 15.97], [-1.54, 4.44, 15.97], [0.0, 1.77, 15.97], [4.61, 0.89, 16.59], [3.07, 3.55, 16.59], [1.54, 0.89, 16.59], [0.0, 3.55, 16.59], [4.61, 0.89, 18.48], [3.07, 3.55, 18.48], [1.54, 0.89, 18.48], [0.0, 3.55, 18.48], [0.0, 0.0, 19.1], [-1.54, 2.66, 19.1], [3.07, 0.0, 19.1], [1.54, 2.66, 19.1], [0.0, 0.0, 20.99], [-1.54, 2.66, 20.99], [3.07, 0.0, 20.99], [1.54, 2.66, 20.99], [4.61, 0.89, 21.62], [3.07, 3.55, 21.62], [1.54, 0.89, 21.62], [0.0, 3.55, 21.62], [4.61, 0.89, 23.51], [3.07, 3.55, 23.51], [1.54, 0.89, 23.51], [0.0, 3.55, 23.51], [1.54, 4.44, 24.12], [3.07, 1.77, 24.14], [-1.54, 4.44, 24.14], [0.0, 1.77, 24.14], [1.54, 4.44, 26.0], [3.07, 1.77, 26.03], [-1.54, 4.44, 26.03], [0.0, 1.77, 26.03], [3.06, 5.32, 26.64], [4.61, 2.66, 26.61], [0.02, 5.32, 26.64], [1.54, 2.68, 26.64], [3.02, 5.3, 28.55], [4.61, 2.66, 28.47], [0.04, 5.3, 28.54], [1.53, 2.72, 28.55], [3.08, 1.78, 29.12], [-1.54, 4.43, 29.12], [-0.01, 1.78, 29.12], [1.54, 2.66, 42.88], [-0.0, 1.77, 42.88], [-0.0, 3.55, 41.24], [1.53, 2.66, 39.48], [-0.0, 1.77, 39.48], [-0.0, 3.55, 37.75], [1.53, 2.66, 35.99], [-0.0, 1.78, 35.99], [-0.0, 3.55, 34.24], [1.53, 2.66, 32.49], [0.0, 1.77, 32.5], [0.0, 3.55, 30.74], [-1.54, 2.66, 42.88], [3.07, 1.77, 42.88], [3.07, 3.55, 41.24], [4.61, 2.66, 39.48], [3.07, 1.77, 39.48], [3.07, 3.55, 37.75], [4.61, 2.66, 35.99], [3.07, 1.78, 35.99], [3.07, 3.55, 34.24], [4.61, 2.66, 32.46], [3.07, 1.77, 32.5], [3.07, 3.55, 30.74], [0.0, 5.32, 42.88], [-1.54, 4.43, 42.88], [1.53, 0.89, 41.24], [-0.0, 5.32, 39.48], [-1.54, 4.44, 39.48], [1.53, 0.89, 37.75], [-0.0, 5.33, 35.99], [-1.54, 4.44, 35.99], [1.53, 0.89, 34.24], [-0.0, 5.32, 32.49], [-1.54, 4.44, 32.5], [1.54, 0.89, 30.78], [-3.07, 5.32, 42.88], [1.54, 4.43, 42.88], [4.61, 0.89, 41.24], [3.07, 5.32, 39.48], [1.54, 4.44, 39.48], [4.61, 0.89, 37.75], [3.07, 5.33, 35.99], [1.53, 4.44, 35.99], [4.61, 0.89, 34.24], [3.07, 5.33, 32.49], [1.54, 4.44, 32.48], [4.61, 0.89, 30.74]], "largest_force_eV_per_A": 0.059}, "notes_on_the_results": {"warnings": ["The slab of SiC carries a field, by which its levels are put 0.28 eV higher at the interface than in its middle. The values are less sure for that.", "Alone, the slab of SiC has states deep in its gap, as a face that isn't fully reconstructed does. Its bare levels, the dipole and the work may therefore be far from a real surface's, and so may the line-up where the crystals hardly bond."]}, "run_times": ["structure search with the learned potential PET-MAD and D3 (120 atoms): 436 s on 16 vCPUs (AMD EPYC).", "r²SCAN+rVV10 potentials and edges of a bulk crystal in our DFT code (12 atoms): 10 s on 16 vCPUs (AMD EPYC).", "HSE06 band edges of a bulk crystal in our DFT code (12 atoms): 13 s on 16 vCPUs (Intel Xeon).", "r²SCAN+rVV10 relaxation of a slab in our DFT code, 3 runs (48 to 120 atoms): 75 to 878 s each on 16 vCPUs (AMD EPYC, Intel Xeon).", "r²SCAN+rVV10 single point of a slab in our DFT code, 3 runs (48 to 120 atoms): 58 to 289 s each on 16 vCPUs (AMD EPYC, Intel Xeon)."]}